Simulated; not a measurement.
{"series": "Clean interfaces of conductors with N-terminated wurtzite AlN(000-1)", "what_changes": "the wire, with the strain and turn that fit the partner to it", "about": "These values are gathered from the members' own records, and the series may have further members that aren't given here. A pair of members is compared in the methods that have both. The methods disagree on it if two put it in opposite orders, each by more than any stated margin, and it's otherwise too close to tell if one is within that margin. Signs are counted likewise. A percentage is null where the mean size is within the margin. Agreement between methods doesn't show that they're right.", "quantities": [{"quantity": "the work of adhesion, in J/m²", "methods_and_checks": ["The other methods are single points on those structures, scaled to their own volumes of the wire. This sort missed its lab check, of works of adhesion. Differences between pairs were off by 1.35 J/m², or 143% of their measured size. Ours was the weakest of the one to three interfaces that we calculated for a pair. Those are at 0 K, and their bare faces can be far more reactive than real ones, while most measurements were made hot."], "members": [{"member": "coincidence interface of Ir(111) with N-terminated wurtzite AlN(000-1)", "note": "For the cell that is parted in the wire the DFT code warned of lost_moment (in PBEsol and RPBE). ", "r²SCAN": 3.05, "r²SCAN+rVV10": 3.57, "PBEsol": 3.33, "RPBE": 2.44}, {"member": "coincidence interface of Al3Sc(111) with N-terminated wurtzite AlN(000-1)", "note": "The searches didn't all end on one form, so a lower one may have been missed. For the cell that is parted in the wire the DFT code warned of lost_moment (in PBEsol). ", "r²SCAN": 3.15, "r²SCAN+rVV10": 3.48, "PBEsol": 3.33, "RPBE": 2.63}, {"member": "coincidence interface of Rh(111) with N-terminated wurtzite AlN(000-1)", "note": "For the cell that is parted in the wire the DFT code warned of unconfirmed_nonmagnetic_state (in r²SCAN).", "r²SCAN": 3.17, "r²SCAN+rVV10": 3.76, "PBEsol": 3.62, "RPBE": 2.46}, {"member": "coincidence interface of Si-terminated CoSi2(111) with N-terminated wurtzite AlN(000-1)", "note": "For the cell that is parted in the wire the DFT code warned of changed_order (in r²SCAN and r²SCAN+rVV10).", "r²SCAN": 3.28, "r²SCAN+rVV10": 3.73, "PBEsol": 3.56, "RPBE": 2.67}, {"member": "coincidence interface of Cu(111) with N-terminated wurtzite AlN(000-1)", "r²SCAN": 3.29, "r²SCAN+rVV10": 3.78, "PBEsol": 3.56, "RPBE": 2.43}, {"member": "coincidence interface of C54 TiSi2(001) with N-terminated wurtzite AlN(000-1)", "note": "The searches didn't all end on one form, so a lower one may have been missed. ", "r²SCAN": 3.33, "r²SCAN+rVV10": 3.71, "PBEsol": 3.53, "RPBE": 2.77}, {"member": "coincidence interface of NiAl(110) with N-terminated wurtzite AlN(000-1)", "note": "The partner is strained by up to 3.7%, which a thick film wouldn't be. The searches didn't all end on one form, so a lower one may have been missed. For the cell that is parted in the wire the DFT code warned of changed_order (in r²SCAN, r²SCAN+rVV10, PBEsol and RPBE) and lost_moment (in r²SCAN, r²SCAN+rVV10, PBEsol and RPBE).", "r²SCAN": 3.44, "r²SCAN+rVV10": 3.86, "PBEsol": 3.69, "RPBE": 2.77}, {"member": "coincidence interface of Ru(0001) with N-terminated wurtzite AlN(000-1)", "note": "For the cell that is parted in the wire the DFT code warned of lost_moment (in PBEsol and RPBE) and unconfirmed_state (in r²SCAN).", "r²SCAN": 3.52, "r²SCAN+rVV10": 4.11, "PBEsol": 3.98, "RPBE": 2.86}, {"member": "coincidence interface of tetragonal MoSi2(110) with N-terminated wurtzite AlN(000-1)", "note": "The searches didn't all end on one form, so a lower one may have been missed. ", "r²SCAN": 3.94, "r²SCAN+rVV10": 4.41, "PBEsol": 4.37, "RPBE": 3.42}, {"member": "coincidence interface of Mo(110) with N-terminated wurtzite AlN(000-1)", "r²SCAN": 4.03, "r²SCAN+rVV10": 4.59, "PBEsol": 4.54, "RPBE": 3.42}], "agreement": {"margin": 0.05, "all methods": {"on_each_member's_sign": {"agree": 10, "disagree": 0}, "on_each_pair's_order": {"agree": 31, "disagree": 7, "too_close_to_tell": 7}}, "r²SCAN+rVV10 against r²SCAN": {"on_each_member's_sign": {"agree": 10, "disagree": 0}, "on_each_pair's_order": {"agree": 37, "disagree": 1, "too_close_to_tell": 7}, "mean_difference": 0.48, "mean_absolute_difference_as_percent_of_the_mean_size": 14.0, "mean_absolute_difference_in_changes_between_members_as_percent_of_their_mean_size": 28.5}, "PBEsol against r²SCAN": {"on_each_member's_sign": {"agree": 10, "disagree": 0}, "on_each_pair's_order": {"agree": 37, "disagree": 3, "too_close_to_tell": 5}, "mean_difference": 0.331, "mean_absolute_difference_as_percent_of_the_mean_size": 9.7, "mean_absolute_difference_in_changes_between_members_as_percent_of_their_mean_size": 37.7}, "RPBE against r²SCAN": {"on_each_member's_sign": {"agree": 10, "disagree": 0}, "on_each_pair's_order": {"agree": 34, "disagree": 1, "too_close_to_tell": 10}, "mean_difference": -0.633, "mean_absolute_difference_as_percent_of_the_mean_size": 18.5, "mean_absolute_difference_in_changes_between_members_as_percent_of_their_mean_size": 30.6}}}]}